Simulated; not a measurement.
{"series": "Adsorption of PH3 on GaN(0001)", "what_changes": "how the surface is ended", "about": "These values are gathered from the members' own records, and the series may have further members that aren't given here. A pair of members is compared in the methods that have both. The methods disagree on it if two put it in opposite orders, each by more than any stated margin, and it's otherwise too close to tell if one is within that margin. Signs are counted likewise. A percentage is null where the mean size is within the margin. Agreement between methods doesn't show that they're right.", "quantities": [{"quantity": "adsorption energy, in eV", "methods_and_checks": ["Plane-wave PAW DFT, with one adsorbate in a periodic slab's cell. A learned potential proposed the poses, r²SCAN+rVV10 relaxed the best, and the other functionals took its lowest structure, which they relaxed again on metals and left as it was elsewhere, so another form may be lower in them. Each value is for the lowest structure found in which the adsorbate stays whole, counted from the clean slab and the free adsorbate, and is negative for binding. A member that reacted in every start, or in effect in its lowest structure, is missing. Reactions weren't searched for and no barrier was calculated, so a member with no remark on a lower product may be only metastable too. Members can also differ in their cell, as each one's coverage shows, and unlike surfaces in their slab's thickness and in how fully they're ended."], "members": [{"member": "GaN(0001), with three Cl for every four top Ga atoms", "note": "1.0 per nm²; P bonded to the surface's Ga at 2.44 Å, with 1 Ga–Cl bond of the slab opened; the search also met a lower product of a reaction, at -0.59 eV in r²SCAN+rVV10; its class is unchecked against measurements", "r²SCAN+rVV10": -0.51, "rev-vdW-DF2": -0.33, "RPBE-D3": -0.38, "HSE06-D3": -0.74, "ωB97M-V": -0.55}, {"member": "GaN(0001), with three F for every four top Ga atoms", "note": "1.0 per nm²; P bonded to the surface's Ga at 2.38 Å, with 7 Ga–F bonds of the slab opened; its class is unchecked against measurements", "r²SCAN+rVV10": -1.79, "rev-vdW-DF2": -1.6, "RPBE-D3": -1.76, "HSE06-D3": -2.01, "ωB97M-V": -1.71}, {"member": "GaN(0001), with H on three in four of the top Ga atoms", "note": "1.0 per nm²; P bonded to the surface's Ga at 2.47 Å; its class is unchecked against measurements", "r²SCAN+rVV10": -1.34, "rev-vdW-DF2": -1.15, "RPBE-D3": -1.16, "HSE06-D3": -1.46, "ωB97M-V": -1.33}, {"member": "GaN(0001), with NH₂ on three in four of the top Ga atoms and NH₃ on the rest", "note": "1.0 per nm²; no bond to the surface; its class is unchecked against measurements", "r²SCAN+rVV10": -0.23, "rev-vdW-DF2": -0.2, "RPBE-D3": -0.21, "HSE06-D3": -0.26, "ωB97M-V": -0.24}, {"member": "GaN(0001), with OH on three in four of the top Ga atoms and H₂O on the rest", "note": "1.0 per nm²; no bond to the surface; counted from a metastable form of the clean slab; its class is unchecked against measurements", "r²SCAN+rVV10": -0.29, "rev-vdW-DF2": -0.27, "RPBE-D3": -0.25, "HSE06-D3": -0.34, "ωB97M-V": -0.27}], "agreement": {"margin": 0.05, "all methods": {"on_each_member's_sign": {"agree": 5, "disagree": 0}, "on_each_pair's_order": {"agree": 9, "disagree": 0, "too_close_to_tell": 1}}, "rev-vdW-DF2 against r²SCAN+rVV10": {"on_each_member's_sign": {"agree": 5, "disagree": 0}, "on_each_pair's_order": {"agree": 10, "disagree": 0}, "mean_difference": 0.122, "mean_absolute_difference_as_percent_of_the_mean_size": 14.7, "mean_absolute_difference_in_changes_between_members_as_percent_of_their_mean_size": 12.0}, "RPBE-D3 against r²SCAN+rVV10": {"on_each_member's_sign": {"agree": 5, "disagree": 0}, "on_each_pair's_order": {"agree": 9, "disagree": 0, "too_close_to_tell": 1}, "mean_difference": 0.08, "mean_absolute_difference_as_percent_of_the_mean_size": 9.6, "mean_absolute_difference_in_changes_between_members_as_percent_of_their_mean_size": 10.1}, "HSE06-D3 against r²SCAN+rVV10": {"on_each_member's_sign": {"agree": 5, "disagree": 0}, "on_each_pair's_order": {"agree": 10, "disagree": 0}, "mean_difference": -0.13, "mean_absolute_difference_as_percent_of_the_mean_size": 15.6, "mean_absolute_difference_in_changes_between_members_as_percent_of_their_mean_size": 13.7}, "ωB97M-V against r²SCAN+rVV10": {"on_each_member's_sign": {"agree": 5, "disagree": 0}, "on_each_pair's_order": {"agree": 9, "disagree": 0, "too_close_to_tell": 1}, "mean_difference": 0.012, "mean_absolute_difference_as_percent_of_the_mean_size": 3.8, "mean_absolute_difference_in_changes_between_members_as_percent_of_their_mean_size": 6.5}}}]}